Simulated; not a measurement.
{"series": "The slip by 1/2[1 -1 1] on (1 1 0) in C11b WSi2, by biaxial strain", "what_changes": "the biaxial strain", "about": "These values are gathered from the members' own records, and the series may have further members that aren't given here. A pair of members is compared in the methods that have both. The methods disagree on it if two put it in opposite orders, each by more than any stated margin, and it's otherwise too close to tell if one is within that margin. Signs are counted likewise. A percentage is null where the mean size is within the margin. Agreement between methods doesn't show that they're right.", "quantities": [{"quantity": "the highest energy on the straight path, in mJ/m²", "methods_and_checks": [{"for": ["−2% of biaxial strain", "+2% of biaxial strain"], "about": "r²SCAN relaxed a member in the DFT code, with plane waves and PAW, and any other functional is a single point on that structure, scaled to its own volume but for HSE06 and TASK. The strain lies in the fault's plane, and the crystal is free along the normal. The energy of slip hasn't been checked against measurements. The effect of strain or of carriers hasn't been checked against measurements."}, {"for": ["none"], "about": "r²SCAN relaxed a member in the DFT code, with plane waves and PAW, and any other functional is a single point on that structure, scaled to its own volume but for HSE06 and TASK. The energy of slip hasn't been checked against measurements."}], "members": [{"member": "−2% of biaxial strain", "r2SCAN": 2706.0, "PBEsol": 2509.0, "RPBE": 2319.0, "LDA": 2548.0}, {"member": "none", "r2SCAN": 2585.0, "PBEsol": 2388.0, "RPBE": 2203.0, "LDA": 2430.0}, {"member": "+2% of biaxial strain", "r2SCAN": 2433.0, "PBEsol": 2242.0, "RPBE": 2061.0, "LDA": 2283.0}], "agreement": {"margin": 5.0, "all methods": {"on_each_member's_sign": {"agree": 3, "disagree": 0}, "on_each_pair's_order": {"agree": 3, "disagree": 0}}, "PBEsol against r2SCAN": {"on_each_member's_sign": {"agree": 3, "disagree": 0}, "on_each_pair's_order": {"agree": 3, "disagree": 0}, "mean_difference": -195.0, "mean_absolute_difference_as_percent_of_the_mean_size": 7.6, "mean_absolute_difference_in_changes_between_members_as_percent_of_their_mean_size": 2.2}, "RPBE against r2SCAN": {"on_each_member's_sign": {"agree": 3, "disagree": 0}, "on_each_pair's_order": {"agree": 3, "disagree": 0}, "mean_difference": -380.0, "mean_absolute_difference_as_percent_of_the_mean_size": 14.8, "mean_absolute_difference_in_changes_between_members_as_percent_of_their_mean_size": 5.5}, "LDA against r2SCAN": {"on_each_member's_sign": {"agree": 3, "disagree": 0}, "on_each_pair's_order": {"agree": 3, "disagree": 0}, "mean_difference": -154.0, "mean_absolute_difference_as_percent_of_the_mean_size": 6.0, "mean_absolute_difference_in_changes_between_members_as_percent_of_their_mean_size": 2.9}}}, {"quantity": "the highest energy on the path that relaxes sideways, in mJ/m²", "methods_and_checks": [{"for": ["−2% of biaxial strain", "+2% of biaxial strain"], "about": "r²SCAN relaxed a member in the DFT code, with plane waves and PAW, and any other functional is a single point on that structure, scaled to its own volume but for HSE06 and TASK. The strain lies in the fault's plane, and the crystal is free along the normal. The energy of slip hasn't been checked against measurements. The effect of strain or of carriers hasn't been checked against measurements."}, {"for": ["none"], "about": "r²SCAN relaxed a member in the DFT code, with plane waves and PAW, and any other functional is a single point on that structure, scaled to its own volume but for HSE06 and TASK. The energy of slip hasn't been checked against measurements."}], "members": [{"member": "−2% of biaxial strain", "r2SCAN": 2329.0, "PBEsol": 2128.0, "RPBE": 1986.0, "LDA": 2177.0}, {"member": "none", "r2SCAN": 2242.0, "PBEsol": 2042.0, "RPBE": 1907.0, "LDA": 2093.0}, {"member": "+2% of biaxial strain", "r2SCAN": 2120.0, "PBEsol": 1925.0, "RPBE": 1797.0, "LDA": 1974.0}], "agreement": {"margin": 5.0, "all methods": {"on_each_member's_sign": {"agree": 3, "disagree": 0}, "on_each_pair's_order": {"agree": 3, "disagree": 0}}, "PBEsol against r2SCAN": {"on_each_member's_sign": {"agree": 3, "disagree": 0}, "on_each_pair's_order": {"agree": 3, "disagree": 0}, "mean_difference": -199.0, "mean_absolute_difference_as_percent_of_the_mean_size": 8.9, "mean_absolute_difference_in_changes_between_members_as_percent_of_their_mean_size": 2.9}, "RPBE against r2SCAN": {"on_each_member's_sign": {"agree": 3, "disagree": 0}, "on_each_pair's_order": {"agree": 3, "disagree": 0}, "mean_difference": -334.0, "mean_absolute_difference_as_percent_of_the_mean_size": 15.0, "mean_absolute_difference_in_changes_between_members_as_percent_of_their_mean_size": 9.6}, "LDA against r2SCAN": {"on_each_member's_sign": {"agree": 3, "disagree": 0}, "on_each_pair's_order": {"agree": 3, "disagree": 0}, "mean_difference": -149.0, "mean_absolute_difference_as_percent_of_the_mean_size": 6.7, "mean_absolute_difference_in_changes_between_members_as_percent_of_their_mean_size": 2.9}}}]}